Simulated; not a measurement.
{"property": "ideal tensile strength", "host": "MoP", "host_structure": "WC-type", "load": "tension along [1 0 -1 0]", "series": ["Ideal strengths of WC-type MoP", "The ideal strength of WC-type crystals in tension along [1 0 -1 0]"], "definition": "The crystal is stretched along [1 0 -1 0], which is z, with its atoms and the other five stresses relaxed. The x axis is along [-1 2 -1 0]. The ideal strength is the first peak of the true stress against the engineering strain, along a path that keeps the cell's periodicity and the symmetry that the load leaves. It is an upper bound for a crystal with no defects, and real ones usually fail far below it.", "method": "r²SCAN, PBEsol and RPBE each relaxed the crystal and followed its own path, in VASP 6.6.1 (a patched build), in a cell of 2 atoms with 6,859 k-points and Methfessel–Paxton smearing of 0.2 eV. All values are from plane waves to 600 eV and the PAW datasets Mo_sv_GW and P_h. Stresses were corrected for the basis's Pulay stress. An optimiser of ours relaxed whatever the load's symmetry leaves free, until what was left should change the stress by about 1% or 0.02 GPa, though a point, even the peak, can be some 6% high where the crystal is about to give way. The highest point was then nudged, within that symmetry, and relaxed again more tightly. A fall of under 2% or 0.12 GPa isn't counted as a peak. The peak is the highest calculated point, so its strain can be off by half a step, and its stress can be about 2% low. The runs had no spin, and at the highest stress a start from parallel moments found no lower state. r²SCAN's path was tested near its highest stress, and further back if it was unstable there. The test took the phonons by finite displacements (Phonopy), at the 16 wavevectors of a supercell of 32 atoms with 125 k-points, and long waves in every direction from the elastic constants under that stress. It misses instabilities at other wavevectors, and any that has healed by that strain. Wavevectors are in the conventional cell's reciprocal vectors. There is no spin–orbit coupling, zero-point motion or temperature.", "known_errors": "On the cases calculated so far, the main method missed its check against published measurements, most of them taken from abstracts or at second hand: the limit in tension should be at least the strength of the best whiskers, nanowires and sheets, and was 2.4 times that at the median of 31 axes. But it was over 10% below in 5, mostly fcc metals along [1 1 0], whose measurements are themselves doubtful. Over all, the order was right in 84% of the pairs whose measurements differ by over 30%. In a sample of cases, a finer k-mesh with less smearing moved most peaks by under 1%, but several metals' by up to 7%. Where a curve pauses, the mesh can also decide whether that pause counts as the first peak, and so change the value severalfold. Single points in a second code, our DFT code, on the same structures gave most peak stresses within 2%, and all over 1 GPa within 6%. A metal's first slope is less certain than its peak. ", "peak_stress_GPa": {"r2SCAN": 32.8, "PBEsol": 31.3, "RPBE": 28.5}, "agreement": "The methods span 4.3 GPa, or 14% of their mean size.", "strain_at_the_peak_percent": {"r2SCAN": 18.4, "PBEsol": 18.4, "RPBE": 18.6}, "how_the_path_ends": {"r2SCAN, PBEsol and RPBE": "The stress passes through a smooth peak."}, "earlier_instability": "In r²SCAN no tested phonon or long wave is clearly unstable at a strain of 17.5%, where the stress is 100% of its highest.", "peak_stress_over_modulus_under_this_load_r2SCAN": 0.108, "unstrained_crystal": {"space_group": "P-6m2 (187)", "conventional_cell_to_which_the_indices_refer": {"r2SCAN": {"a_ang": 3.235, "c_ang": 3.182, "gamma": 120.0}, "PBEsol": {"a_ang": 3.207, "c_ang": 3.175, "gamma": 120.0}, "RPBE": {"a_ang": 3.256, "c_ang": 3.206, "gamma": 120.0}}, "modulus_under_this_load_from_the_elastic_constants_r2SCAN_GPa": 302, "the_same_from_a_parabola_through_the_path's_first_three_points_r2SCAN_GPa": 303, "structure_r2SCAN": {"cell_ang": [[-1.618, 0.0, 2.802], [3.235, 0.0, 0.0], [0.0, 3.182, 0.0]], "atoms_ang": ["Mo 0.000 0.000 0.000", "P 1.618 1.591 0.934"]}}, "path_r2SCAN": {"columns": ["strain_percent", "stress_GPa", "energy_meV_per_atom", "volume_change_percent", "strain_along_x_percent", "strain_along_y_percent", "the_Mo–P_bond_that_stretches_most_ang"], "rows": ["0.0 | 0.0 | 0.0 | 0.0 | 0.0 | 0.0 | 2.453", "1.0 | 2.96 | 1.4 | 0.5 | -0.2 | -0.2 | 2.461", "2.5 | 7.12 | 8.2 | 1.3 | -0.6 | -0.6 | 2.472", "5.0 | 13.4 | 31.2 | 2.7 | -1.0 | -1.2 | 2.493", "7.5 | 19.0 | 66.9 | 4.0 | -1.5 | -1.8 | 2.514", "10.0 | 23.8 | 113.4 | 5.3 | -1.9 | -2.4 | 2.537", "12.5 | 27.8 | 168.9 | 6.6 | -2.3 | -3.0 | 2.561", "15.0 | 30.9 | 231.5 | 7.9 | -2.6 | -3.7 | 2.587", "17.5 | 32.6 | 298.4 | 8.9 | -2.8 | -4.6 | 2.61", "18.4 | 32.8 | 324.3 | 9.3 | -2.8 | -5.1 | 2.618", "20.0 | 32.5 | 366.2 | 9.8 | -2.8 | -5.8 | 2.633", "22.5 | 30.1 | 429.8 | 10.2 | -2.4 | -7.8 | 2.643"]}, "tests_of_stability_r2SCAN": {"columns": ["strain_percent", "lowest_phonon", "stiffness_of_the_softest_long_wave_GPa"], "rows": ["17.5 | 2.52 THz at q = (0.125, 0.25, 0.25) | 16.5"]}, "path_PBEsol_strain_percent_and_stress_GPa": "0.0 0.0; 1.0 2.87; 2.5 6.88; 5.0 13.0; 7.5 18.4; 10.0 23.0; 12.5 26.9; 15.0 29.8; 17.5 31.2; 18.4 31.3; 20.0 31.1; 22.5 29.1", "path_RPBE_strain_percent_and_stress_GPa": "0.0 0.0; 1.0 2.63; 2.5 6.34; 5.0 11.9; 7.5 16.8; 10.0 21.0; 12.5 24.5; 15.0 27.1; 17.5 28.3; 18.6 28.5; 20.0 28.2; 22.5 26.7", "at_the_highest_stress_r2SCAN": {"space_group": "Amm2 (38)", "stresses_xx_yy_zz_yz_xz_xy_GPa_tension_positive": [-0.02, -0.06, 32.8, 0.0, 0.0, 0.0], "bonds_in_the_cell_with_their_lengths_unstrained_and_here_ang": ["2 Mo–P: 2.45 to 2.62", "4 Mo–P: 2.45 to 2.48"], "structure": {"cell_ang": [[-1.572, 0.0, 3.319], [3.145, 0.0, 0.0], [0.0, 3.019, 0.0]], "atoms_ang": ["Mo 0.000 0.000 -0.037", "P 1.572 1.510 1.143"]}}, "run_times": ["r²SCAN relaxation of the crystal, in VASP (2 atoms): 199 s on 16 vCPUs (Intel Xeon).", "r²SCAN relaxations along the path, in VASP, 2 runs (2 atoms): 818 to 1,302 s each on 16 vCPUs (AMD EPYC).", "r²SCAN single point at the peak, and a trial of moments, in VASP (2 atoms): 263 s on 16 vCPUs (AMD EPYC).", "r²SCAN phonons and stiffness of the unstrained crystal, in VASP (32 atoms): 6,111 s on 32 vCPUs (AMD EPYC).", "r²SCAN phonons and stiffness of the strained crystal, in VASP (32 atoms): 4,439 s on 32 vCPUs (AMD EPYC).", "PBEsol relaxation of the crystal, in VASP (2 atoms): 52 s on 16 vCPUs (AMD EPYC).", "PBEsol relaxations along the path, in VASP (2 atoms): 598 s on 16 vCPUs (AMD EPYC).", "RPBE relaxation of the crystal, in VASP (2 atoms): 52 s on 16 vCPUs (AMD EPYC).", "RPBE relaxations along the path, in VASP (2 atoms): 609 s on 16 vCPUs (Intel Xeon)."]}